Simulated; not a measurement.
{"subject": "Diffusion of the Mo vacancy along the coincidence interface of tetragonal MoSi2(110) with Ti-terminated TiN(111)", "series": ["Vacancies, alone or with a guest, diffusing along the coincidence interface of tetragonal MoSi2(110) with Ti-terminated TiN(111), in which the moving element changes", "Diffusion of the Mo vacancy along interfaces of MoSi2 (C11b), in which the liner or cap changes"], "method": "Plane-wave PAW r²SCAN, at a cutoff of 510 eV, with no spin–orbit coupling, zero-point energy, tunnelling or entropy. The periodic cell has 135 sites and one defect, 9.0 Å from its images. Its size is fixed, as are the atoms at its second interface, 13.6 Å away through the MoSi2 and 9.6 Å on the other side. The perfect crystal's cell has 81 sites, and meshes that are about as dense. The perfect crystal's lowest form was also relaxed in r²SCAN in a cell of 432 sites. That changes its lowest energy by +0.00 eV in r²SCAN, +0.00 eV in PBEsol and +0.00 eV in RPBE, and the segregation energies count from there. The perfect crystal's barriers are still the smaller cell's. A learned potential proposed the defect's forms and the hops between them, some of several atoms at once, from 4.5 Å into the MoSi2, where heights are negative, to 1.0 Å beyond the interface. An optimiser of ours then relaxed on r²SCAN's forces the forms that might be lowest, and the forms and saddles of the lowest routes, aiming at 0.03 eV/Å, on 6 k-points and with a Gaussian smearing of 0.25 eV. Those runs had no spin. Hops in which atoms pass from site to site in a ring round the cell, or that take an antisite about half its width from the rest of the defect, were left out. Each relaxed hop was traced from end to end, in steps that move no atom by more than about 1 Å, so a short one may have no points but its ends and its top. No frequencies were calculated. Each energy is a single point on 35 k-points, with a search for lower electronic states, extrapolated from a smearing of 0.15 eV. There the program solves a few k-points and interpolates to the rest, and the search's trials take a coarser mesh. The other methods are such single points on r²SCAN's deciding structures, on 35 k-points, scaled to their own volume of MoSi2: PBEsol (480 eV, lengths × 0.9978) and RPBE (480 eV, lengths × 1.0101). Lengths, charges and moments are r²SCAN's. A route is a chain of hops that carries the defect on without end, at least partly along the named direction, and its migration barrier is its highest point over that defect's lowest form. Either element could hop into the vacancy, making antisites near it (up to three in the search's starts), so the defect is any such group that lacks one Mo atom, and it travels whole. Routes that need a second vacancy are left out. The clean interface has the crystal's composition, and a strongly bound defect may mean that a real one doesn't. Each migration barrier counts from the lowest state in its own cell, so where the interface binds the mover it can have a higher one than the crystal and still carry more.", "known_errors": "In random cases without a gap, a second search, twice as hard and on another potential, changed the easiest direction's value by 0.03 eV on average (2% of the mean value), and by over 0.1 eV in 4 of 32, and the other direction's by 0.02 eV on average (1% of the mean value), and by over 0.1 eV in 3 of 32. In tests, mostly of metals' grain boundaries, a new search in a cell of about twice the area changed the easiest direction's value by 0.15 eV on average (8% of the mean value), and by over 0.1 eV in 7 of 12, and the other direction's by 0.13 eV on average (6% of the mean value), and by over 0.1 eV in 3 of 11. One ordered boundary or interface at 0 K isn't a real one, which is more disordered and has many routes. In MoSi2 and WSi2 a defect's energy can converge slowly with the cell's size. So a weak binding's sign may differ at a lower coverage. ", "lab_check": "This sort missed its lab check, of activation energies along wires' interfaces. Differences between liners or caps were off by 0.39 eV, or 128% of their measured size. Real liners and caps are often amorphous, and ours are crystals.", "clean_interface": {"method": "r²SCAN", "surface_cells_of_wire_and_partner": [4, 9], "angle_between_their_shortest_lattice_vectors_deg": 0.1, "wire_strain_percent": 0, "partner_principal_strains_percent": [0.9, 0.6], "wire_thickness_A": 13.6, "partner_thickness_A": 9.6, "wire_atoms_in_a_full_layer": 12, "wire_atoms_added_at_the_interface": 0, "wires_outer_layers": [{"atoms": 12, "spacing_from_the_partners_first_layer_A": 2.34}], "pairs_across_the_interface": {"Mo-N": {"shortest_A": 3.6}, "Mo-Ti": {"shortest_A": 2.52, "within_3.77_A": {"pairs_per_nm2": 24.0, "mean_A": 3.26}}, "Si-N": {"shortest_A": 3.49}, "Si-Ti": {"shortest_A": 2.47, "within_3.25_A": {"pairs_per_nm2": 19.8, "mean_A": 2.66}}}, "work_of_separation_J_m2": 4.33, "work_of_parting_one_layer_within_the_wire_J_m2": 3.93, "found_by": "learned potentials' searches over translations and the number of the wire's formula units, with the lowest forms relaxed in r²SCAN. The orientation and termination were chosen, and the interface was kept sharp."}, "in_the_perfect_crystal": [{"defect": "the Mo vacancy", "searched": {"PET-MAD": {"starts": 284, "forms": 222, "paths": 147}, "r²SCAN": {"forms": 8, "paths": 6, "further_tops_looked_at": 8}}, "forms": [{"form": "A", "emptiest_Mo_site_before_it_was_emptied": {"neighbours_A": {"Si": [2.6, 2.6, 2.6, 2.6, 2.6, 2.6, 2.6, 2.6, 2.62, 2.62], "Mo": [3.2, 3.2, 3.2, 3.2]}, "next_atom_beyond_those_A": 4.14, "Voronoi_volume_A3": 13.3}, "nearest_atom_to_that_site_now_A": 2.54, "over_the_lowest_form_eV": {"r²SCAN": 0.0}}, {"form": "B", "antisites": ["Si on Mo, 2.6 Å from the empty site"], "element_of_the_empty_site": "Si", "emptiest_Si_site_before_it_was_emptied": {"neighbours_A": {"Si": [2.58, 2.63, 2.63, 2.63, 2.63, 3.2, 3.2, 3.2, 3.2], "Mo": [2.6, 2.6, 2.6, 2.6, 2.62]}, "next_atom_beyond_those_A": 4.11, "Voronoi_volume_A3": 13.4}, "nearest_atom_to_that_site_now_A": 2.43, "over_the_lowest_form_eV": {"r²SCAN": 2.74}}, {"form": "C", "antisites": ["Si on Mo, 5.2 Å from the empty site"], "element_of_the_empty_site": "Si", "emptiest_Si_site_before_it_was_emptied": {"neighbours_A": {"Si": [2.58, 2.63, 2.63, 2.63, 2.63, 3.2, 3.2, 3.2, 3.2], "Mo": [2.6, 2.6, 2.6, 2.6, 2.62]}, "next_atom_beyond_those_A": 4.11, "Voronoi_volume_A3": 13.4}, "nearest_atom_to_that_site_now_A": 1.96, "over_the_lowest_form_eV": {"r²SCAN": 2.91}}, {"form": "D", "antisites": ["Si on Mo, 4.1 Å from the empty site"], "element_of_the_empty_site": "Si", "emptiest_Si_site_before_it_was_emptied": {"neighbours_A": {"Si": [2.58, 2.63, 2.63, 2.63, 2.63, 3.2, 3.2, 3.2, 3.2], "Mo": [2.6, 2.6, 2.6, 2.6, 2.62]}, "next_atom_beyond_those_A": 4.11, "Voronoi_volume_A3": 13.4}, "nearest_atom_to_that_site_now_A": 2.43, "over_the_lowest_form_eV": {"r²SCAN": 3.08}}, {"form": "E", "antisites": ["Si on Mo, 5.2 Å from the empty site"], "element_of_the_empty_site": "Si", "emptiest_Si_site_before_it_was_emptied": {"neighbours_A": {"Si": [2.58, 2.63, 2.63, 2.63, 2.63, 3.2, 3.2, 3.2, 3.2], "Mo": [2.6, 2.6, 2.6, 2.6, 2.62]}, "next_atom_beyond_those_A": 4.11, "Voronoi_volume_A3": 13.4}, "nearest_atom_to_that_site_now_A": 2.47, "over_the_lowest_form_eV": {"r²SCAN": 3.1}}, {"form": "F", "antisites": ["Si on Mo, 5.2 Å from the empty site"], "element_of_the_empty_site": "Si", "emptiest_Si_site_before_it_was_emptied": {"neighbours_A": {"Si": [2.58, 2.63, 2.63, 2.63, 2.63, 3.2, 3.2, 3.2, 3.2], "Mo": [2.6, 2.6, 2.6, 2.6, 2.62]}, "next_atom_beyond_those_A": 4.11, "Voronoi_volume_A3": 13.4}, "nearest_atom_to_that_site_now_A": 2.29, "over_the_lowest_form_eV": {"r²SCAN": 3.38}}, {"form": "G", "antisites": ["Si on Mo, 3.2 Å from the empty site"], "atoms_between_sites": ["Mo"], "element_of_the_empty_site": "Mo", "emptiest_Mo_site_before_it_was_emptied": {"neighbours_A": {"Si": [2.6, 2.6, 2.6, 2.6, 2.6, 2.6, 2.6, 2.6, 2.62, 2.62], "Mo": [3.2, 3.2, 3.2, 3.2]}, "next_atom_beyond_those_A": 4.14, "Voronoi_volume_A3": 13.3}, "nearest_atom_to_that_site_now_A": 1.99, "over_the_lowest_form_eV": {"r²SCAN": 4.78}}, {"form": "H", "antisites": ["Si on Mo, 2.6 Å from the empty site", "Si on Mo, 2.6 Å from the empty site"], "atoms_between_sites": ["Mo"], "element_of_the_empty_site": "Si", "emptiest_Si_site_before_it_was_emptied": {"neighbours_A": {"Si": [2.58, 2.63, 2.63, 2.63, 2.63, 3.2, 3.2, 3.2, 3.2], "Mo": [2.6, 2.6, 2.6, 2.6, 2.62]}, "next_atom_beyond_those_A": 4.11, "Voronoi_volume_A3": 13.4}, "nearest_atom_to_that_site_now_A": 2.28, "over_the_lowest_form_eV": {"r²SCAN": 5.22}}], "main_hops": [{"hop": 1, "between_forms": ["C", "A"], "atoms_that_move_A": [["Si", 1.94], ["Si", 1.9]], "Si_at_the_top": {"neighbours_A": {"Mo": [2.4, 2.47, 2.79, 2.79], "Si": [2.55, 2.55, 2.62, 2.74, 2.74, 2.98, 3.05]}, "next_atom_beyond_those_A": 3.7, "Voronoi_volume_A3": 15.0, "Bader_charge_e": 0.01}, "top": "Its higher end, as no barrier was found between the two.", "top_over_its_two_ends_eV": {"r²SCAN": [0.0, 2.91]}, "top_over_the_lowest_form_eV": {"r²SCAN": 2.91}}, {"hop": 2, "between_forms": ["H", "G"], "atoms_that_move_A": [["Si", 1.85]], "Si_at_the_top": {"neighbours_A": {"Si": [2.39, 2.46, 2.56, 2.6, 2.83, 2.93, 2.97], "Mo": [2.41, 2.78]}, "next_atom_beyond_those_A": 3.01, "Voronoi_volume_A3": 15.1, "Bader_charge_e": -0.02}, "top": "Its higher end, as no barrier was found between the two.", "top_over_its_two_ends_eV": {"r²SCAN": [0.0, 0.44]}, "top_over_the_lowest_form_eV": {"r²SCAN": 5.22}}, {"hop": 3, "between_forms": ["C", "G"], "atoms_that_move_A": [["Mo", 1.94], ["Si", 1.81], ["Si", 1.13]], "Mo_at_the_top": {"neighbours_A": {"Si": [2.36, 2.44, 2.49, 2.56, 2.6]}, "next_atom_beyond_those_A": 2.88, "Voronoi_volume_A3": 16.5, "Bader_charge_e": 0.24}, "top_over_its_two_ends_eV": {"r²SCAN": [3.0, 1.12]}, "top_over_the_lowest_form_eV": {"r²SCAN": 5.9}}], "lowest_route_in_any_direction": {"hops_in_a_repeat": 6, "repeat_A": 3.2, "highest_hop": 3, "migration_barrier_eV": {"r²SCAN": 5.9, "PBEsol": 5.62, "RPBE": 5.33}}}], "at_the_interface": [{"defect": "the Mo vacancy", "searched": {"PET-MAD": {"starts": 791, "forms": 276, "paths": 599}, "r²SCAN": {"forms": 19, "paths": 8, "further_tops_looked_at": 7}}, "forms": [{"form": "A", "antisites": ["Si on Mo, 5.2 Å from the empty site"], "element_of_the_empty_site": "Si", "emptiest_Si_site_before_it_was_emptied": {"height_A": -1.41, "neighbours_A": {"Mo": [2.44, 2.6, 2.64, 2.64], "Si": [2.45, 2.56, 2.56, 2.57, 3.03, 3.03], "Ti": [2.47]}, "next_atom_beyond_those_A": 3.97, "Voronoi_volume_A3": 12.9}, "nearest_atom_to_that_site_now_A": 1.96, "over_the_lowest_form_eV": {"r²SCAN": 0.0}}, {"form": "B", "emptiest_Mo_site_before_it_was_emptied": {"height_A": -1.13, "neighbours_A": {"Ti": [2.52], "Si": [2.57, 2.58, 2.64, 2.64, 2.65, 2.68, 2.68, 2.69]}, "next_atom_beyond_those_A": 3.2, "Voronoi_volume_A3": 14.4}, "nearest_atom_to_that_site_now_A": 2.21, "over_the_lowest_form_eV": {"r²SCAN": 0.0}}, {"form": "C", "antisites": ["Si on Mo, 5.2 Å from the empty site"], "element_of_the_empty_site": "Si", "emptiest_Si_site_before_it_was_emptied": {"height_A": -1.39, "neighbours_A": {"Mo": [2.46, 2.58, 2.62, 2.62], "Si": [2.46, 2.59, 2.59, 2.6, 3.04, 3.04], "Ti": [2.47]}, "next_atom_beyond_those_A": 3.96, "Voronoi_volume_A3": 13.1}, "nearest_atom_to_that_site_now_A": 1.99, "over_the_lowest_form_eV": {"r²SCAN": 0.41}}, {"form": "D", "antisites": ["Si on Mo, 5.3 Å from the empty site"], "element_of_the_empty_site": "Si", "emptiest_Si_site_before_it_was_emptied": {"height_A": -3.48, "neighbours_A": {"Si": [2.45, 2.55, 2.59, 2.63, 2.63], "Mo": [2.56, 2.6, 2.6, 2.6, 2.65]}, "next_atom_beyond_those_A": 3.16, "Voronoi_volume_A3": 13.0}, "nearest_atom_to_that_site_now_A": 1.94, "over_the_lowest_form_eV": {"r²SCAN": 1.14}}, {"form": "E", "emptiest_Mo_site_before_it_was_emptied": {"height_A": -1.21, "neighbours_A": {"Si": [2.56, 2.56, 2.58, 2.59, 2.61, 2.62, 2.62, 2.64], "Ti": [2.81, 2.82]}, "next_atom_beyond_those_A": 3.18, "Voronoi_volume_A3": 14.0}, "nearest_atom_to_that_site_now_A": 2.5, "over_the_lowest_form_eV": {"r²SCAN": 1.33}}, {"form": "F", "antisites": ["Si on Mo, 5.3 Å from the empty site"], "element_of_the_empty_site": "Si", "emptiest_Si_site_before_it_was_emptied": {"height_A": -3.47, "neighbours_A": {"Si": [2.46, 2.55, 2.61, 2.63, 2.63], "Mo": [2.56, 2.58, 2.61, 2.61, 2.65]}, "next_atom_beyond_those_A": 3.17, "Voronoi_volume_A3": 13.0}, "nearest_atom_to_that_site_now_A": 2.01, "over_the_lowest_form_eV": {"r²SCAN": 1.35}}, {"form": "G", "antisites": ["Si on Mo, 2.6 Å from the empty site"], "element_of_the_empty_site": "Si", "emptiest_Si_site_before_it_was_emptied": {"height_A": -1.41, "neighbours_A": {"Mo": [2.44, 2.6, 2.64, 2.64], "Si": [2.45, 2.56, 2.56, 2.57, 3.03, 3.03], "Ti": [2.47]}, "next_atom_beyond_those_A": 3.97, "Voronoi_volume_A3": 12.9}, "nearest_atom_to_that_site_now_A": 2.26, "over_the_lowest_form_eV": {"r²SCAN": 1.67}}, {"form": "H", "antisites": ["Si on Mo, 4.5 Å from the empty site"], "atoms_between_sites": ["Mo", "Si"], "element_of_the_empty_site": "Mo", "emptiest_Mo_site_before_it_was_emptied": {"height_A": -1.21, "neighbours_A": {"Si": [2.56, 2.56, 2.58, 2.59, 2.61, 2.62, 2.62, 2.64], "Ti": [2.81, 2.82]}, "next_atom_beyond_those_A": 3.18, "Voronoi_volume_A3": 14.0}, "nearest_atom_to_that_site_now_A": 2.04, "over_the_lowest_form_eV": {"r²SCAN": 2.2}}, {"form": "I", "antisites": ["Mo on Si, 2.7 Å from the empty site"], "atoms_between_sites": ["Si"], "element_of_the_empty_site": "Mo", "emptiest_Mo_site_before_it_was_emptied": {"height_A": -1.13, "neighbours_A": {"Ti": [2.52], "Si": [2.57, 2.58, 2.64, 2.64, 2.65, 2.68, 2.68, 2.69]}, "next_atom_beyond_those_A": 3.2, "Voronoi_volume_A3": 14.4}, "nearest_atom_to_that_site_now_A": 2.07, "over_the_lowest_form_eV": {"r²SCAN": 2.62}}, {"form": "J", "antisites": ["Mo on Si, 2.6 Å from the empty site", "Si on Mo, 4.5 Å from the empty site"], "element_of_the_empty_site": "Mo", "emptiest_Mo_site_before_it_was_emptied": {"height_A": -1.21, "neighbours_A": {"Si": [2.56, 2.56, 2.58, 2.59, 2.61, 2.62, 2.62, 2.64], "Ti": [2.81, 2.82]}, "next_atom_beyond_those_A": 3.18, "Voronoi_volume_A3": 14.0}, "nearest_atom_to_that_site_now_A": 2.3, "over_the_lowest_form_eV": {"r²SCAN": 3.1}}, {"form": "K", "antisites": ["Mo on Si, 2.7 Å from the empty site", "Si on Mo, 2.6 Å from the empty site", "Si on Mo, 4.1 Å from the empty site"], "element_of_the_empty_site": "Si", "emptiest_Si_site_before_it_was_emptied": {"height_A": -3.36, "neighbours_A": {"Mo": [2.57, 2.6, 2.6, 2.6, 2.66], "Si": [2.58, 2.62, 2.62, 2.68, 2.68, 3.24, 3.24, 3.24, 3.24]}, "next_atom_beyond_those_A": 4.08, "Voronoi_volume_A3": 13.6}, "nearest_atom_to_that_site_now_A": 2.09, "over_the_lowest_form_eV": {"r²SCAN": 3.78}}, {"form": "L", "antisites": ["Mo on Si, 3.3 Å from the empty site", "Si on Mo, 2.6 Å from the empty site", "Si on Mo, 4.1 Å from the empty site"], "element_of_the_empty_site": "Si", "emptiest_Si_site_before_it_was_emptied": {"height_A": -3.41, "neighbours_A": {"Mo": [2.56, 2.6, 2.61, 2.62, 2.62], "Si": [2.6, 2.62, 2.62, 2.63, 2.68, 3.04, 3.21, 3.22, 3.26]}, "next_atom_beyond_those_A": 4.0, "Voronoi_volume_A3": 13.4}, "nearest_atom_to_that_site_now_A": 2.48, "over_the_lowest_form_eV": {"r²SCAN": 3.84}}], "main_hops": [{"hop": 1, "between_forms": ["K", "L"], "atoms_that_move_A": [["Si", 2.4]], "Si_at_the_top": {"height_A": -3.74, "neighbours_A": {"Si": [2.36, 2.51, 2.84], "Mo": [2.39, 2.41, 2.65, 2.74]}, "next_atom_beyond_those_A": 3.07, "Voronoi_volume_A3": 16.0, "Bader_charge_e": -0.08}, "top_over_its_two_ends_eV": {"r²SCAN": [0.27, 0.22]}, "top_over_the_lowest_form_eV": {"r²SCAN": 4.06}}, {"hop": 2, "between_forms": ["B", "J"], "atoms_that_move_A": [["Si", 3.21], ["Mo", 2.53]], "Si_at_the_top": {"height_A": -1.57, "neighbours_A": {"Si": [2.36, 2.41, 2.58, 2.68, 2.77], "Ti": [2.61], "Mo": [2.84, 2.89]}, "next_atom_beyond_those_A": 3.15, "Voronoi_volume_A3": 15.4, "Bader_charge_e": -0.48}, "top_over_its_two_ends_eV": {"r²SCAN": [4.09, 0.99]}, "top_over_the_lowest_form_eV": {"r²SCAN": 4.09}}, {"hop": 3, "between_forms": ["K", "I"], "atoms_that_move_A": [["Si", 2.13]], "Si_at_the_top": {"height_A": -2.24, "neighbours_A": {"Si": [2.28, 2.45, 2.85], "Mo": [2.42, 2.53, 2.62]}, "next_atom_beyond_those_A": 3.09, "Voronoi_volume_A3": 16.1, "Bader_charge_e": -0.35}, "top_over_its_two_ends_eV": {"r²SCAN": [0.4, 1.55]}, "top_over_the_lowest_form_eV": {"r²SCAN": 4.18}}, {"hop": 4, "between_forms": ["L", "J"], "atoms_that_move_A": [["Si", 2.39]], "Si_at_the_top": {"height_A": -2.04, "neighbours_A": {"Si": [2.34, 2.69, 2.71, 2.76, 2.77], "Mo": [2.4, 2.59, 2.9]}, "next_atom_beyond_those_A": 3.12, "Voronoi_volume_A3": 16.8, "Bader_charge_e": -0.04}, "top_over_its_two_ends_eV": {"r²SCAN": [0.37, 1.1]}, "top_over_the_lowest_form_eV": {"r²SCAN": 4.21}}], "lowest_route_along_[-111]": {"highest_hop": 4, "migration_barrier_eV": {"r²SCAN": 4.21, "PBEsol": 4.06, "RPBE": 3.85}}, "lowest_route_along_the_normal_to_[-111]": {"highest_hop": 4, "migration_barrier_eV": {"r²SCAN": 4.21, "PBEsol": 4.06, "RPBE": 3.85}}}], "result": {"in the perfect crystal": {"migration_barrier_eV": {"r²SCAN": 5.9, "PBEsol": 5.62, "RPBE": 5.33}}, "along [-111]": {"migration_barrier_eV": {"r²SCAN": 4.21, "PBEsol": 4.06, "RPBE": 3.85}}, "along the normal to [-111]": {"migration_barrier_eV": {"r²SCAN": 4.21, "PBEsol": 4.06, "RPBE": 3.85}}, "segregation_energy_eV_negative_if_bound": {"r²SCAN": -1.99, "PBEsol": -1.78, "RPBE": -1.77}, "easiest_top_over_the_lowest_state_in_the_perfect_crystal_eV": {"r²SCAN": 2.21, "PBEsol": 2.27, "RPBE": 2.08}, "easiest_direction_less_the_perfect_crystal_eV": {"r²SCAN": -1.7, "PBEsol": -1.56, "RPBE": -1.48}, "agreement": "The methods agree on the sign. In r²SCAN, PBEsol and RPBE the migration barrier is lower along the interface. They span 0.22 eV, or 13% of the largest.", "with_the_segregation_energy_counted": {"about": "That difference plus the segregation energy is the change in the activation energy of the flux that this defect carries, while it's dilute and in equilibrium with the perfect crystal. A strongly bound one soon fills its sites, and then gains less. Another defect may carry more.", "easiest_direction_less_the_perfect_crystal_eV": {"r²SCAN": -3.69, "PBEsol": -3.35, "RPBE": -3.25}, "agreement": "The methods agree on the sign. In r²SCAN, PBEsol and RPBE that flux has a lower activation energy along the interface. They span 0.44 eV, or 12% of the largest."}, "log10_rates": {"about": "The common logarithm of (kT/h) exp(−E/kT), per second, with that migration barrier as E. The prefactor is assumed, and entropies and correlation are left out, so it may be off by a few powers of ten. It's for a defect that is already there.", "at_100_C": {"easiest direction": {"r²SCAN": -44.0, "PBEsol": -41.9, "RPBE": -39.1, "spread": 4.9}, "perfect crystal": {"r²SCAN": -66.8, "PBEsol": -63.0, "RPBE": -59.1, "spread": 7.7}}, "at_400_C": {"easiest direction": {"r²SCAN": -18.4, "PBEsol": -17.2, "RPBE": -15.7, "spread": 2.7}, "perfect crystal": {"r²SCAN": -31.0, "PBEsol": -28.9, "RPBE": -26.8, "spread": 4.2}}}}, "structures": {"of": "the Mo vacancy, at the interface, relaxed in r²SCAN", "cell_A": [[9.0347, 0.0, 0.0], [4.4959, 7.8367, 0.0], [1.122, 0.6498, 23.1592]], "interface_at_z_A": 11.58, "symbols": "Si Si Si Si Si Si Si Si N N N N N N N N N Ti Ti Ti Ti Ti Ti Ti Ti Ti Mo Mo Mo Mo Si Si Si Si Si Si Si Si Si Si Si Si Si Si Si Si Si Si Si Si Si Si Si Si Si Si Si Si Si Si Si Si Si Si Si Si Si Si Si Si Ti Ti Ti Ti Ti Ti Ti Ti Ti N N N N N N N N N Ti Ti Ti Ti Ti Ti Ti Ti Ti N N N N N N N N N Ti Ti Ti Ti Ti Ti Ti Ti Ti Mo Mo Mo Mo Mo Mo Mo Mo Mo Mo Mo Mo Mo Mo Mo Mo Mo Mo Mo", "lowest_form_A": [[3.79, 1.31, 22.15], [10.63, 2.57, 22.5], [8.43, 1.29, 22.16], [6.06, 2.59, 22.18], [6.07, 5.16, 22.48], [12.87, 6.44, 22.18], [10.64, 5.1, 22.15], [8.3, 6.46, 22.19], [10.6, 6.02, 18.74], [7.62, 0.83, 18.73], [9.1, 3.43, 18.81], [4.58, 6.04, 18.8], [1.58, 0.82, 18.81], [3.08, 3.43, 18.8], [7.6, 6.05, 18.8], [4.58, 0.82, 18.74], [6.09, 3.43, 18.8], [9.11, 5.2, 19.95], [10.59, 7.78, 19.71], [7.58, 2.53, 19.94], [12.1, 5.19, 19.9], [13.57, 7.78, 19.94], [10.6, 2.55, 20.03], [6.1, 5.18, 20.01], [7.62, 7.78, 19.95], [4.6, 2.54, 19.9], [6.08, 7.78, 22.3], [10.6, 7.78, 22.23], [3.84, 3.87, 22.32], [8.34, 3.87, 22.3], [8.36, 6.49, 1.31], [6.08, 7.78, 1.36], [3.83, 6.48, 1.36], [10.6, 7.78, 1.3], [6.11, 2.56, 1.36], [3.82, 3.86, 1.42], [1.61, 2.58, 1.42], [8.35, 3.87, 1.36], [9.5, 4.53, 3.64], [7.22, 5.83, 3.63], [4.99, 4.53, 3.64], [11.72, 5.83, 3.63], [7.24, 0.61, 3.66], [4.96, 1.9, 3.63], [2.74, 0.61, 3.64], [9.48, 1.9, 3.66], [10.63, 2.57, 5.94], [8.36, 3.87, 5.93], [6.12, 2.57, 5.92], [3.81, 3.85, 5.9], [12.88, 6.49, 5.92], [10.59, 7.78, 5.91], [8.38, 6.5, 5.86], [6.08, 7.79, 5.93], [2.72, 0.63, 8.24], [9.5, 1.92, 8.28], [7.27, 0.62, 8.14], [4.97, 1.91, 8.21], [4.93, 4.5, 8.02], [11.74, 5.82, 8.21], [9.51, 4.5, 8.24], [7.29, 5.87, 8.06], [8.32, 6.46, 10.58], [6.04, 8.34, 10.61], [12.95, 6.48, 10.6], [10.62, 7.8, 10.21], [6.14, 2.64, 10.6], [3.2, 3.5, 10.69], [8.81, 3.56, 10.61], [6.19, 5.23, 10.01], [4.57, 2.57, 12.75], [6.08, 5.16, 12.6], [7.56, 7.77, 12.76], [7.6, 2.58, 12.79], [9.07, 5.16, 12.76], [10.58, 7.78, 12.7], [10.6, 2.55, 12.6], [12.11, 5.15, 12.75], [13.63, 7.78, 12.79], [6.09, 1.7, 13.87], [7.56, 4.32, 13.89], [9.08, 6.9, 13.88], [9.11, 1.69, 13.89], [10.6, 4.29, 13.89], [12.11, 6.9, 13.88], [3.07, 1.69, 13.89], [4.61, 4.31, 13.88], [6.08, 6.88, 13.89], [4.61, 0.8, 15.06], [6.08, 3.44, 15.09], [7.58, 6.04, 15.09], [7.59, 0.81, 15.07], [9.12, 3.42, 15.1], [10.6, 6.06, 15.06], [1.58, 0.84, 15.1], [3.06, 3.42, 15.08], [4.58, 6.03, 15.09], [10.59, 7.78, 16.3], [7.61, 2.57, 16.33], [9.09, 5.16, 16.33], [13.62, 7.78, 16.33], [10.61, 2.56, 16.33], [12.11, 5.16, 16.32], [7.57, 7.78, 16.33], [4.58, 2.57, 16.32], [6.09, 5.17, 16.35], [9.07, 6.9, 17.54], [6.1, 1.7, 17.54], [7.59, 4.3, 17.62], [12.12, 6.91, 17.54], [9.1, 1.68, 17.59], [10.61, 4.3, 17.58], [6.08, 6.9, 17.62], [3.08, 1.69, 17.58], [4.59, 4.31, 17.61], [6.11, 5.18, 1.39], [10.61, 5.18, 1.35], [3.85, 1.25, 1.35], [8.35, 1.25, 1.39], [7.23, 3.22, 3.65], [2.71, 3.22, 3.64], [9.48, 7.14, 3.62], [4.96, 7.14, 3.65], [8.37, 1.26, 5.94], [3.85, 1.25, 5.9], [10.61, 5.18, 5.9], [6.1, 5.18, 5.9], [4.98, 7.08, 8.21], [9.46, 7.13, 8.14], [2.75, 3.24, 8.13], [7.2, 3.26, 8.21], [10.59, 5.26, 10.41], [3.91, 1.2, 10.41], [8.27, 1.2, 10.41]], "top_of_the_easiest_route_A": [[3.79, 1.31, 22.15], [10.63, 2.57, 22.5], [8.43, 1.29, 22.16], [6.06, 2.59, 22.18], [6.07, 5.16, 22.48], [12.87, 6.44, 22.18], [10.64, 5.1, 22.15], [8.3, 6.46, 22.19], [10.6, 6.02, 18.74], [7.62, 0.83, 18.73], [9.1, 3.43, 18.81], [4.58, 6.04, 18.8], [1.58, 0.82, 18.81], [3.08, 3.43, 18.8], [7.6, 6.05, 18.8], [4.58, 0.82, 18.74], [6.09, 3.43, 18.8], [9.11, 5.2, 19.95], [10.59, 7.78, 19.71], [7.58, 2.53, 19.94], [12.1, 5.19, 19.9], [13.57, 7.78, 19.94], [10.6, 2.55, 20.03], [6.1, 5.18, 20.01], [7.62, 7.78, 19.95], [4.6, 2.54, 19.9], [6.08, 7.78, 22.3], [10.6, 7.78, 22.23], [3.84, 3.87, 22.32], [8.34, 3.87, 22.3], [8.35, 6.5, 1.3], [6.07, 7.79, 1.35], [3.81, 6.49, 1.34], [10.58, 7.79, 1.3], [6.09, 2.57, 1.35], [3.8, 3.86, 1.41], [1.59, 2.58, 1.41], [8.33, 3.88, 1.35], [9.46, 4.55, 3.62], [7.19, 5.84, 3.62], [4.95, 4.54, 3.63], [11.68, 5.84, 3.62], [7.2, 0.62, 3.64], [4.94, 1.92, 3.6], [2.71, 0.63, 3.62], [9.44, 1.92, 3.62], [10.56, 2.59, 5.86], [8.29, 3.88, 5.92], [6.04, 2.58, 6.0], [3.79, 3.86, 5.86], [12.82, 6.52, 5.89], [10.52, 7.83, 5.92], [8.34, 6.52, 5.84], [6.02, 7.8, 5.83], [2.64, 0.66, 7.97], [9.43, 1.96, 8.14], [7.19, 0.72, 8.1], [4.2, 1.4, 9.54], [4.82, 4.51, 8.03], [11.72, 5.86, 8.16], [9.43, 4.54, 8.2], [7.22, 5.89, 8.03], [8.61, 6.73, 10.68], [6.08, 7.92, 10.62], [12.94, 6.41, 10.57], [10.82, 7.69, 10.18], [6.32, 2.53, 10.75], [6.19, 5.2, 10.02], [10.82, 2.61, 10.19], [8.55, 3.74, 10.67], [4.65, 2.57, 12.79], [6.12, 5.15, 12.61], [7.58, 7.77, 12.76], [7.66, 2.56, 12.88], [9.11, 5.18, 12.78], [10.6, 7.76, 12.69], [10.58, 2.59, 12.66], [12.16, 5.14, 12.77], [13.64, 7.76, 12.8], [6.13, 1.67, 13.93], [7.6, 4.32, 13.92], [9.11, 6.9, 13.92], [9.15, 1.67, 13.93], [10.63, 4.29, 13.9], [12.12, 6.89, 13.88], [3.09, 1.69, 13.85], [4.63, 4.28, 13.91], [6.12, 6.88, 13.89], [4.63, 0.81, 15.07], [6.11, 3.44, 15.11], [7.6, 6.03, 15.1], [7.62, 0.79, 15.09], [9.14, 3.42, 15.12], [10.63, 6.04, 15.08], [1.6, 0.83, 15.1], [3.09, 3.4, 15.08], [4.62, 6.02, 15.09], [10.61, 7.78, 16.31], [7.63, 2.56, 16.35], [9.11, 5.16, 16.34], [13.64, 7.78, 16.34], [10.63, 2.55, 16.35], [12.13, 5.15, 16.33], [7.59, 7.79, 16.33], [4.59, 2.56, 16.34], [6.1, 5.17, 16.36], [9.08, 6.9, 17.54], [6.1, 1.7, 17.55], [7.59, 4.3, 17.63], [12.13, 6.9, 17.55], [9.11, 1.68, 17.6], [10.62, 4.3, 17.58], [6.08, 6.9, 17.62], [3.09, 1.69, 17.58], [4.6, 4.3, 17.6], [6.09, 5.19, 1.38], [10.59, 5.19, 1.34], [3.83, 1.26, 1.34], [8.33, 1.25, 1.38], [7.19, 3.23, 3.64], [2.67, 3.24, 3.62], [9.45, 7.15, 3.6], [4.92, 7.14, 3.62], [8.32, 1.27, 5.89], [3.78, 1.26, 5.82], [10.56, 5.22, 5.88], [6.05, 5.2, 5.9], [4.98, 7.16, 8.2], [9.41, 7.14, 8.2], [2.58, 3.28, 8.02], [7.19, 3.32, 8.27], [10.64, 5.18, 10.38], [4.23, 3.64, 10.4], [8.38, 1.22, 10.36]]}, "run_times": ["search for forms and paths on the learned potential PET-MAD (134 atoms): 8,622 s on 16 vCPUs (AMD EPYC).", "r²SCAN relaxations of forms, paths and saddles in the DFT code, 48 runs (80 to 134 atoms): 181 to 7,158 s each on 8 vCPUs (AMD EPYC, AMD EPYC 9755, Intel Xeon).", "search for forms and paths on the learned potential PET-MAD, 19 runs (80 to 134 atoms): 31 to 2,717 s each on 8 vCPUs (AMD EPYC, Intel Xeon).", "r²SCAN single point, with a search for lower electronic states, in the DFT code, 18 runs (134 to 432 atoms): 35 to 71 s each on one H100.", "PBEsol stresses of the perfect crystal, for its lattice, in the DFT code (3 atoms): 20 s on 16 vCPUs (AMD EPYC).", "PBEsol single point, with a search for lower electronic states, in the DFT code, 6 runs (134 to 432 atoms): 24 to 35 s each on one H100.", "RPBE stresses of the perfect crystal, for its lattice, in the DFT code (3 atoms): 19 s on 16 vCPUs (AMD EPYC).", "RPBE single point, with a search for lower electronic states, in the DFT code, 6 runs (134 to 432 atoms): 21 to 34 s each on one H100.", "r²SCAN single point, with a search for lower electronic states, in the DFT code (135 atoms): 41 s on one H200.", "PBEsol single point, with a search for lower electronic states, in the DFT code (135 atoms): 19 s on one H200.", "RPBE single point, with a search for lower electronic states, in the DFT code (135 atoms): 23 s on one H200.", "r²SCAN single point, with a search for lower electronic states, in the DFT code, 12 runs (80 to 81 atoms): 213 to 582 s each on 8 vCPUs (AMD EPYC, Intel Xeon).", "PBEsol single point, with a search for lower electronic states, in the DFT code, 5 runs (80 to 81 atoms): 78 to 259 s each on 8 vCPUs (AMD EPYC, Intel Xeon).", "RPBE single point, with a search for lower electronic states, in the DFT code, 5 runs (80 to 81 atoms): 91 to 250 s each on 8 vCPUs (AMD EPYC).", "r²SCAN relaxation (80 atoms): 47 s on 8 vCPUs (AMD EPYC).", "rev-vdW-DF2 stresses of the perfect crystal, for its lattice, in the DFT code (3 atoms): 36 s on 16 vCPUs (Intel Xeon).", "rev-vdW-DF2 single point, with a search for lower electronic states, in the DFT code, 2 runs (80 to 81 atoms): 110 to 112 s each on 8 vCPUs (AMD EPYC).", "r²SCAN relaxation (431 atoms): 21 s on one H100.", "rev-vdW-DF2 single point, with a search for lower electronic states, in the DFT code, 2 runs (431 to 432 atoms): 30 to 34 s each on one H100."]}